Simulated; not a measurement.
{"formula": "BaPd4Si4", "space_group": "I4/m", "property": "Bader charges", "method": {"name": "r²SCAN, with Bader's analysis of the density", "program": "our DFT code", "known_error": "In our tests on over 100 crystals, our DFT code's and VASP's mean charges of an element differed by 0.01 e in the median, and by about 0.3 e at most, in perchlorates, where our DFT code's match a calculation with all the electrons."}, "notes": ["A Bader charge is not an oxidation state: in a salt it's usually smaller, and in an alloy it also counts how the atoms share the space.", "Our own script averages the atoms' charges, and gives any maximum of the density on a bond between two like atoms of a non-metal or metalloid to those atoms.", "Electrons between the atoms, as in an electride, count as an atom's unless the density has a maximum there."], "caution": "The crystal's structure or ground state is in some doubt; see the notes after the results.", "structure": {"cell": {"a": 8.474, "c": 4.584}, "sites": [["Ba", "2a", 0, 0, 0], ["Pd", "8h", 0.1894, 0.334, 0], ["Si", "8h", 0.1162, 0.6098, 0]], "relaxed_in": "r²SCAN", "starting_structure": "a guess, made by putting other elements into another crystal's structure, and relaxing or resizing it with learned potentials"}, "values": {"mean_charges_e": {"Ba": 1.35, "Pd": -0.89, "Si": 0.55}, "mean_basin_volumes_Å3": {"Ba": 26.5, "Pd": 21.0, "Si": 13.6}}, "ground_state": {"method": "r²SCAN", "program": "our DFT code", "energy_above_hull_meV_per_atom": 0, "magnetic_order": "none"}, "notes_on_the_results": {"notes": ["The remaining notes are on the crystal's structure and ground state.", "Learned potentials relaxed some other structures of this formula and put them higher, and DFT didn't calculate them, so one may still be lower."]}, "run_times": {"this_property": ["Our DFT code, r²SCAN single point with Bader charges (9 atoms, 648 k-points): 35 s on 4 vCPUs (AMD EPYC)."]}}